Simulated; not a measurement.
{"series": "Reactions with SiCl4 in the gas: exchange of ligands, by its Si–Cl, at a precursor's CH3", "what_changes": "the precursor, which may be a fragment of one or the product of its earlier exchanges, and may never have been made", "about": "These values are gathered from the members' own records, and the series may have further members that aren't given here. A pair of members is compared in the methods that have both. The methods disagree on it if two put it in opposite orders, each by more than any stated margin, and it's otherwise too close to tell if one is within that margin. Signs are counted likewise. A percentage is null where the mean size is within the margin. Agreement between methods doesn't show that they're right.", "quantities": [{"quantity": "the reaction's enthalpy at 298 K, in kJ/mol", "methods_and_checks": ["Single points in def2-TZVPD in PySCF, on ωB97X-D3(BJ) structures (or in a few cases ωB97X-V's) that the learned potential OrbMol-v2 proposed, with harmonic thermal terms. Each is one reaction of free molecules in the gas, which was listed by rule, and the pair may react faster in another way. Against measurements on small molecules, ωB97M-V missed three of our five marks. Its reaction enthalpies are off by 7 kJ/mol on average (8%) in 27 cases with no transition metal, which passed, and by 20 (24%) in 14 with one, which missed. Its 16 rates of abstraction are off threefold on average, which passed. Its 12 other rates are off twentyfold, and their changes between like cases by 106%, which missed. The worst are its only two of transition metals: Ti(NMe2)4 with NH3 is ten million times too slow, for no known reason, and Fe(CO)4 with H2, which changes spin, 20,000 times too fast. Its 20 activation energies are off by 7 kJ/mol (42%), which missed. In that order CCSD(T), which lacks that Ti case, is off by 6%, 16%, elevenfold, eightfold and 21%. Four more cases have no calculated rate. Nearly all the rates are of silanes and germanes, and none is of Mo, W, Ru, Rh or Ir, nor of an exchange between centres, a silylation, an addition to an oxo or a transfer of O."], "members": [{"member": "Al(CH3)2Cl + SiCl4 → Al(CH3)Cl2 + SiCl3CH3", "ωB97M-V": -86.3, "PW6B95-D3(BJ)": -86.2, "PBE0-D3(BJ)": -87.0, "r²SCAN-D4": -88.1}, {"member": "AlH(CH3)2 + SiCl4 → AlH(CH3)Cl + SiCl3CH3", "ωB97M-V": -99.5, "PW6B95-D3(BJ)": -99.3, "PBE0-D3(BJ)": -100.0, "r²SCAN-D4": -100.7}, {"member": "Ga(CH3)3 + SiCl4 → Ga(CH3)2Cl + SiCl3CH3", "ωB97M-V": -81.6, "PW6B95-D3(BJ)": -83.2, "PBE0-D3(BJ)": -84.0, "r²SCAN-D4": -84.0}, {"member": "In(CH3)3 + SiCl4 → In(CH3)2Cl + SiCl3CH3", "ωB97M-V": -93.2, "PW6B95-D3(BJ)": -95.8, "PBE0-D3(BJ)": -96.5, "r²SCAN-D4": -98.3}, {"member": "Pt(CH3)2(cod) + SiCl4 → Pt(CH3)(cod)Cl + SiCl3CH3 (cod is 1,5-cyclooctadiene, C8H12)", "note": "Its own record has doubts.", "ωB97M-V": -52.2, "PW6B95-D3(BJ)": -54.6, "PBE0-D3(BJ)": -55.2, "r²SCAN-D4": -53.5}, {"member": "Pt(MeCp)(CH3)3 + SiCl4 → Pt(MeCp)(CH3)2Cl + SiCl3CH3 (MeCp is methylcyclopentadienyl, C6H7)", "note": "Its own record has doubts.", "ωB97M-V": -4.9, "PW6B95-D3(BJ)": -7.5, "PBE0-D3(BJ)": -8.3, "r²SCAN-D4": -7.6}, {"member": "Ti(CH3)Cl3 + SiCl4 → TiCl4 + SiCl3CH3", "ωB97M-V": -78.1, "PW6B95-D3(BJ)": -86.5, "PBE0-D3(BJ)": -88.3, "r²SCAN-D4": -94.5}], "agreement": {"margin": 4.0, "all methods": {"on_each_member's_sign": {"agree": 7, "disagree": 0}, "on_each_pair's_order": {"agree": 16, "disagree": 1, "too_close_to_tell": 4}}, "PW6B95-D3(BJ) against ωB97M-V": {"on_each_member's_sign": {"agree": 7, "disagree": 0}, "on_each_pair's_order": {"agree": 17, "disagree": 0, "too_close_to_tell": 4}, "mean_difference": -2.47, "mean_absolute_difference_as_percent_of_the_mean_size": 3.6, "mean_absolute_difference_in_changes_between_members_as_percent_of_their_mean_size": 8.6}, "PBE0-D3(BJ) against ωB97M-V": {"on_each_member's_sign": {"agree": 7, "disagree": 0}, "on_each_pair's_order": {"agree": 17, "disagree": 0, "too_close_to_tell": 4}, "mean_difference": -3.36, "mean_absolute_difference_as_percent_of_the_mean_size": 4.7, "mean_absolute_difference_in_changes_between_members_as_percent_of_their_mean_size": 9.5}, "r²SCAN-D4 against ωB97M-V": {"on_each_member's_sign": {"agree": 7, "disagree": 0}, "on_each_pair's_order": {"agree": 17, "disagree": 1, "too_close_to_tell": 3}, "mean_difference": -4.41, "mean_absolute_difference_as_percent_of_the_mean_size": 6.2, "mean_absolute_difference_in_changes_between_members_as_percent_of_their_mean_size": 14.5}}}, {"quantity": "the enthalpy of the fastest path's highest saddle over the free reactants at 298 K, in kJ/mol", "methods_and_checks": ["Single points in def2-TZVPD in PySCF, on ωB97X-D3(BJ) structures (or in a few cases ωB97X-V's) that the learned potential OrbMol-v2 proposed, with harmonic thermal terms. Each is one reaction of free molecules in the gas, which was listed by rule, and the pair may react faster in another way. Against measurements on small molecules, ωB97M-V missed three of our five marks. Its reaction enthalpies are off by 7 kJ/mol on average (8%) in 27 cases with no transition metal, which passed, and by 20 (24%) in 14 with one, which missed. Its 16 rates of abstraction are off threefold on average, which passed. Its 12 other rates are off twentyfold, and their changes between like cases by 106%, which missed. The worst are its only two of transition metals: Ti(NMe2)4 with NH3 is ten million times too slow, for no known reason, and Fe(CO)4 with H2, which changes spin, 20,000 times too fast. Its 20 activation energies are off by 7 kJ/mol (42%), which missed. In that order CCSD(T), which lacks that Ti case, is off by 6%, 16%, elevenfold, eightfold and 21%. Four more cases have no calculated rate. Nearly all the rates are of silanes and germanes, and none is of Mo, W, Ru, Rh or Ir, nor of an exchange between centres, a silylation, an addition to an oxo or a transfer of O."], "members": [{"member": "Al(CH3)2Cl + SiCl4 → Al(CH3)Cl2 + SiCl3CH3", "ωB97M-V": 86.2, "PW6B95-D3(BJ)": 77.7, "PBE0-D3(BJ)": 76.3, "r²SCAN-D4": 81.8}, {"member": "AlH(CH3)2 + SiCl4 → AlH(CH3)Cl + SiCl3CH3", "ωB97M-V": 76.2, "PW6B95-D3(BJ)": 67.9, "PBE0-D3(BJ)": 67.2, "r²SCAN-D4": 71.7}, {"member": "Ga(CH3)3 + SiCl4 → Ga(CH3)2Cl + SiCl3CH3", "ωB97M-V": 102.0, "PW6B95-D3(BJ)": 96.5, "PBE0-D3(BJ)": 95.0, "r²SCAN-D4": 97.7}, {"member": "In(CH3)3 + SiCl4 → In(CH3)2Cl + SiCl3CH3", "ωB97M-V": 92.1, "PW6B95-D3(BJ)": 87.7, "PBE0-D3(BJ)": 88.2, "r²SCAN-D4": 89.0}, {"member": "Pt(CH3)2(cod) + SiCl4 → Pt(CH3)(cod)Cl + SiCl3CH3 (cod is 1,5-cyclooctadiene, C8H12)", "note": "Its own record has doubts.", "ωB97M-V": 120.4, "PW6B95-D3(BJ)": 115.0, "PBE0-D3(BJ)": 115.2, "r²SCAN-D4": 126.4}, {"member": "Pt(MeCp)(CH3)3 + SiCl4 → Pt(MeCp)(CH3)2Cl + SiCl3CH3 (MeCp is methylcyclopentadienyl, C6H7)", "note": "Its own record has doubts.", "ωB97M-V": 165.6, "PW6B95-D3(BJ)": 158.1, "PBE0-D3(BJ)": 163.7, "r²SCAN-D4": 165.5}, {"member": "Ti(CH3)Cl3 + SiCl4 → TiCl4 + SiCl3CH3", "ωB97M-V": 151.2, "PW6B95-D3(BJ)": 125.2, "PBE0-D3(BJ)": 132.8, "r²SCAN-D4": 137.9}], "agreement": {"margin": 4.0, "all methods": {"on_each_member's_sign": {"agree": 7, "disagree": 0}, "on_each_pair's_order": {"agree": 21, "disagree": 0}}, "PW6B95-D3(BJ) against ωB97M-V": {"on_each_member's_sign": {"agree": 7, "disagree": 0}, "on_each_pair's_order": {"agree": 21, "disagree": 0}, "mean_difference": -9.37, "mean_absolute_difference_as_percent_of_the_mean_size": 8.3, "mean_absolute_difference_in_changes_between_members_as_percent_of_their_mean_size": 17.3}, "PBE0-D3(BJ) against ωB97M-V": {"on_each_member's_sign": {"agree": 7, "disagree": 0}, "on_each_pair's_order": {"agree": 21, "disagree": 0}, "mean_difference": -7.9, "mean_absolute_difference_as_percent_of_the_mean_size": 7.0, "mean_absolute_difference_in_changes_between_members_as_percent_of_their_mean_size": 15.3}, "r²SCAN-D4 against ωB97M-V": {"on_each_member's_sign": {"agree": 7, "disagree": 0}, "on_each_pair's_order": {"agree": 21, "disagree": 0}, "mean_difference": -3.39, "mean_absolute_difference_as_percent_of_the_mean_size": 4.5, "mean_absolute_difference_in_changes_between_members_as_percent_of_their_mean_size": 15.9}}}]}